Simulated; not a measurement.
{"property": "structure and energy of a dislocation's core", "host": "ZnSe", "host_structure": "zinc-blende", "dislocation": "Frank partial of vacancy type", "burgers_vector": "1/3⟨111⟩, 3.27 Å long", "line": "⟨110⟩", "fault_plane": "{111}", "form": "Zn core: a bonding that the learned potential proposed, split or spread over 9 Å; Se core: a bonding that the learned potential proposed, split or spread over 11 Å", "series": "The Frank partial of vacancy type by host and by form, and the dislocations of ZnSe.", "cell": "A periodic cell of 308 atoms, 8.0 Å long along the line, has two straight dislocations of opposite sign, joined by a ribbon of intrinsic stacking fault. Each lies 17 Å from the nearest other, and the cell was strained to cancel its mean stress, except along the line. The two cores are chemically unlike, and can carry opposite charges, which shifts each one's electrostatic potential.", "method": "Plane-wave PAW DFT, at 0 K, with no vibrations or spin–orbit coupling. Every run has a cutoff of 330 eV (the middle of its fade, and below the program's default for many elements), with the DFT code's larger frozen core for Se, and Gaussian smearing of 0.01 eV. r²SCAN relaxed the structures, at its own lattice. The values in HSE06 and a dielectric-dependent r²SCAN hybrid (15.6% exact exchange, which is 1/ε∞ in r²SCAN) are single points on those. Each supercell's energy follows the DFT code's search for lower electronic states, magnetic ones included. Forces are under 0.005 eV/Å on a 1×1×2 k-mesh that is shifted by a quarter step. The final energies and bands are on Γ-centred meshes, of 1×1×6 in r²SCAN, and 1×1×4 in HSE06 and the dielectric-dependent r²SCAN hybrid.", "search": "Classical potentials, fitted to other crystals of this sort or to this one, relaxed 7346 starts from elasticity, some after heating. DFT relaxed 3 of their low or well-known forms. The learned potential PET-MAD then relaxed 480 random leaps from the lowest, and DFT relaxed 4 of its other forms. Any that then split widely, glided or reacted with its partner is left out, though it may be lower. Only neutral, stoichiometric cells of this period were tried.", "definition": "Energies are for each Å of one dislocation, as the mean of the two. The excess is over the same atoms in the perfect crystal, and depends on this cell. The core's energy is that less the array's anisotropic elastic energy and the fault's, such that a lone dipole of width d along x has 2 E_core + 2 K ln(d/b) + γd. So it depends on the choice of b as the core's radius. The excess volume is the cell's over the crystal's for the same atoms, at the crystal's length along the line. Forms are compared by the core's energy, with r²SCAN's elastic and fault energies in every method.", "known_errors": "This kind of calculation missed its check against measurements. Only 4 of 11 HSE06 level depths were within a factor of 1.5 (median error 61%), and those of partials in CdTe, ZnSe and GaN, which charge each other in these cells, were 680–850% too deep. r²SCAN matched 9 of 11 imaged forms, no better than guessing, missing AlN's edge and GaN's mixed core. Two spacings in CdTe were 1% and 11% too wide. Energies and bond lengths are unchecked. For the lowest forms of 12 partials and Lomer dislocations, a cell with 1.8 times the atoms changed the core's energy by 0.005 eV/Å (2%) on average, and the array's HSE06 gap by 0.05 eV (5%). Split and metallic cores can change several times as much. In 19 random cases, twice as many leaps from another seed found a lower form twice, by up to 0.015 eV/Å (4%), and once missed the first search's, by 0.07 eV/Å (12%). In 58 tests of r²SCAN, PBEsol and RPBE on small cells, these settings gave forces within 0.5% of those at 600 eV with the default cores.", "doubts": ["Some of these results are doubtful; see the notes after them."], "excess_energy_eV_per_ang": {"r²SCAN": 0.845, "HSE06": 0.834, "dielectric-dependent r²SCAN hybrid": 0.876}, "in_r²SCAN": {"core_energy_eV_per_ang": 0.724, "elastic_energy_eV_per_ang": 0.109, "prefactor_K_eV_per_ang": 0.24, "fault_energy_mJ_per_m2": 19, "excess_volume_ang3_per_ang": 3.8, "crystal": {"lattice_ang": {"a": 5.667}, "stiffness_GPa": {"C11": 90, "C12": 53, "C44": 41}}}, "forms": {"energy_over_r²SCAN's_lowest_form_eV_per_ang": {"Zn core: a bonding that the learned potential proposed, split or spread over 9 Å; Se core: a bonding that the learned potential proposed, split or spread over 11 Å": {"r²SCAN": 0.0, "HSE06": 0.0, "dielectric-dependent r²SCAN hybrid": 0.0}, "Zn core: a bonding that a classical potential proposed, split or spread over 7 Å; Se core: a bonding that a classical potential proposed": {"r²SCAN": 0.034, "HSE06": 0.042, "dielectric-dependent r²SCAN hybrid": 0.04}, "another bonding, which relaxed from the start '5/7 ring, with every atom fourfold' (rings as seen along the line)": {"r²SCAN": 0.069, "HSE06": 0.071, "dielectric-dependent r²SCAN hybrid": 0.072}}, "agreement": "No method puts another form more than 0.005 eV/Å below r²SCAN's lowest.", "caution": "Some of these results are doubtful; see the notes after them.", "notes_on_the_results": {"caution": ["The forms' two cores ended from 21 to 25 Å apart along x. The elastic term makes up for that only roughly: one 60° core of Si differed by 0.06 eV/Å (18%) between 17 and 21 Å."]}}, "Kohn_Sham_levels": {"about": "In eV above the perfect crystal's valence edge, as the potential at the atoms farthest from the cores places it, and at the mesh's k-points. They include the shifts from the array's strain and its fault. Where has_gap is false, bands overlap or are partly filled. bands has up to four filled and four empty ones that reach into the gap (in a magnetic cell each is one spin's), each as its lowest and highest level, its filling, and at its end nearest mid-gap its shares within 2.3 bonds of the Zn core and the Se core (where an even spread gives 0.11).", "r²SCAN": {"crystal's_gap": 1.88, "highest_filled_level": 0.82, "lowest_empty_level": 1.68, "has_gap": true}, "HSE06": {"crystal's_gap": 2.42, "highest_filled_level": 0.9, "lowest_empty_level": 2.2, "has_gap": true, "bands": [[0.28, 0.42, 1.0, 0.03, 0.62], [0.38, 0.58, 1.0, 0.0, 0.84], [0.56, 0.82, 1.0, 0.0, 0.89], [0.69, 0.9, 1.0, 0.03, 0.67], [2.2, 2.96, 0.0, 0.44, 0.03], [2.29, 3.04, 0.0, 0.83, 0.0]]}, "dielectric-dependent r²SCAN hybrid": {"crystal's_gap": 2.83, "highest_filled_level": 0.91, "lowest_empty_level": 2.55, "has_gap": true}}, "notes_on_the_results": {"doubts": ["A core is split or spread over 11 Å, so its parts lie nearer to the other dislocation than its middle does, and its energy depends on this cell more than a compact one's."]}, "run_times": ["r²SCAN relaxations of a clean dipole's atoms and cell, in the DFT code, 3 runs (308 to 312 atoms): 48 to 75 s each on one H100.", "r²SCAN single point of a clean dipole, with a search for lower electronic states, in the DFT code (308 atoms): 31 s on one H100.", "HSE06 single point of a clean dipole, with a search for lower electronic states, in the DFT code (308 atoms): 47 s on one H200.", "dielectric-dependent r²SCAN hybrid single point of a clean dipole, with a search for lower electronic states, in the DFT code (308 atoms): 66 s on one H200.", "r²SCAN relaxations of the stacking fault alone, in the DFT code (12 atoms): 66 s on 8 vCPUs (AMD EPYC).", "a search for other forms of the cores, with the learned potential PET-MAD, 3 runs (308 to 312 atoms): 463 to 620 s each on 16 vCPUs (AMD EPYC, Intel Xeon).", "r²SCAN single point of the perfect supercell, with a search for lower electronic states, in the DFT code (336 atoms): 27 s on one H200.", "HSE06 single point of the perfect supercell, with a search for lower electronic states, in the DFT code (336 atoms): 37 s on one H200.", "dielectric-dependent r²SCAN hybrid single point of the perfect supercell, with a search for lower electronic states, in the DFT code (336 atoms): 52 s on one H200.", "r²SCAN relaxations of a clean dipole's atoms and cell, in the DFT code, 2 runs (308 to 312 atoms): 57 to 61 s each on one H200."]}